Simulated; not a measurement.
{"property": "wetting of a surface by a metal: the energies of its first pseudomorphic layers", "metal": "V", "substrate": "monolayer WS₂", "series": ["Whole layers on monolayer WS₂, by the metal", "Whole layers of V, by the substrate"], "slab": "It's one free-standing layer. Its cell has 3 atoms.", "method": "Plane-wave PAW DFT, with a dipole correction, a 15×15 k-mesh and 0.15 eV of Gaussian smearing, from which the energies are extrapolated to none. r²SCAN+rVV10 (cutoff 450 eV) chose the structures. PBEsol (420 eV) and rev-vdW-DF2 (420 eV) relaxed those again wherever they give a value, with no wider search. Each of these has its own lattice constant. In the DFT code each final energy had a search for lower electronic states with collinear spins, which doesn't try every magnetic order. There is no spin–orbit, zero-point or thermal term, and no vibrations were calculated. The free atom is in each method's lowest state, which needn't be the real atom's.", "search": "Each layer has one atom in the face's smallest cell. It was relaxed from several symmetric places on each of the lowest stacks so far. Each method then relaxed the best again from a shifted start with no symmetry, while the other places may be saddles. Structures in which the metal tears the sheet weren't searched for, and can lie lower. The face's smallest cell allows nothing with a longer period, such as a slightly denser or looser layer, a dislocation, a ripple, or an alloy or antiferromagnetic order within a layer, any of which could lie lower. The clean face is unreconstructed too, which favours wetting where the real one reconstructs.", "definitions": "A layer's energy is the best stack's with it less the best without it, for each atom, over the unstrained bulk metal. If the first is negative, a whole layer is lower than large islands on this bare surface, so the metal wets it in equilibrium. If it's positive, this pseudomorphic layer alone doesn't wet.", "known_errors": "This method missed our own mark against measurements. In r²SCAN+rVV10 the first layer's sign gave the observed growth in 29 of 35 pairs, and wrongly said 'wets' in 1 and 'does not wet' in 5, while guessing that metals alone are wetted gets 29. Most of the latter misses are cobalt's. Real growth needn't be in equilibrium, and no nitride or carbide was among those pairs. On twelve of their own faces, metals' layers, which should be zero, were within 0.04 eV of it (about 1% of their cohesive energies). The smallest cell can hold a layer that isn't stable. ", "doubts": ["Some of these results are doubtful; see the notes after them."], "layers'_energies_over_the_bulk_metal_eV": {"layer 1": {"r²SCAN+rVV10": 1.78, "PBEsol": 1.74, "rev-vdW-DF2": 1.84}, "layer 2": {"r²SCAN+rVV10": 0.03, "PBEsol": 0.37, "rev-vdW-DF2": 0.25}, "layer 3": {"r²SCAN+rVV10": 0.45, "PBEsol": 0.47, "rev-vdW-DF2": 0.49}}, "agreement_on_the_sign": {"layer 1": "all 3 methods agree", "layer 2": "too close to tell, as a value is within 0.04 eV of zero", "layer 3": "all 3 methods agree"}, "first_layer's_change_of_the_surface_energy_J_per_m2": {"r²SCAN+rVV10": 3.28, "PBEsol": 3.26, "rev-vdW-DF2": 3.38}, "first_layer's_binding_against_free_atoms_eV": {"r²SCAN+rVV10": 3.13, "PBEsol": 4.23, "rev-vdW-DF2": 3.72}, "free_atom's_unpaired_electrons": {"r²SCAN+rVV10": 5.0, "PBEsol": 5.0, "rev-vdW-DF2": 5.0}, "bulk_metal_cohesive_energy_eV": {"r²SCAN+rVV10": 4.91, "PBEsol": 5.97, "rev-vdW-DF2": 5.56}, "in_r²SCAN+rVV10": {"surface_cell_ang": [[3.17, 0.0], [1.585, 2.745]], "bulk_metal": "bcc, with a = 2.975 Å", "principal_strains_of_the_layers_percent": {"against its own bcc (110)": [30.5, 6.6], "against fcc (111) at the same volume per atom": [19.6, 19.6]}, "clean_slab": {"highest_filled_and_lowest_empty_level_on_the_mesh_from_the_vacuum_eV": [-5.95, -3.98]}, "with 1 layer": {"neighbours_beneath_from_the_first_layer_up": ["3 S at 2.30 Å, and straight above W at a depth of 3.05 Å"], "top_layer's_other_places_over_this_one_eV": {"1 S at 2.40 Å, and straight above S at a depth of 2.40 Å": 0.28, "3 S at 2.52 Å": 0.45}, "bader_charges_from_the_first_layer_up_e": [0.72], "Hirshfeld_moments_from_the_first_layer_up_muB": [2.26], "top_layer's_d_band_centre_within_-10_to_8_eV_of_the_Fermi_level_eV": 0.33, "work_function_eV": 3.9, "atoms_ang": ["S 1.585 0.915 1.985", "W 0.000 0.000 3.527", "S 1.585 0.915 5.180", "V 4.755 2.745 6.580"]}, "with 2 layers": {"neighbours_beneath_from_the_first_layer_up": ["3 S at 2.39 Å, and straight above W at a depth of 3.18 Å", "3 V at 2.56 Å"], "bader_charges_from_the_first_layer_up_e": [0.47, 0.09], "Hirshfeld_moments_from_the_first_layer_up_muB": [1.21, -2.63], "top_layer's_d_band_centre_within_-10_to_8_eV_of_the_Fermi_level_eV": 0.77, "work_function_eV": 3.47, "atoms_ang": ["S 1.585 0.915 1.948", "W 0.000 0.000 3.495", "S 1.585 0.915 5.141", "V 4.755 2.745 6.675", "V 7.925 4.576 8.472"]}, "with 3 layers": {"neighbours_beneath_from_the_first_layer_up": ["3 S at 2.35 Å, and straight above W at a depth of 3.11 Å", "3 V at 2.61 Å", "3 V at 2.50 Å, and straight above V at a depth of 3.56 Å"], "bader_charges_from_the_first_layer_up_e": [0.62, -0.08, 0.06], "Hirshfeld_moments_from_the_first_layer_up_muB": [0.95, -1.34, 2.2], "top_layer's_d_band_centre_within_-10_to_8_eV_of_the_Fermi_level_eV": 0.89, "work_function_eV": 3.4, "atoms_ang": ["S 1.585 0.915 1.993", "W 0.000 0.000 3.540", "S 1.585 0.915 5.182", "V 4.755 2.745 6.652", "V 7.925 4.576 8.509", "V 9.510 5.491 10.208"]}}, "notes_on_the_results": {"doubts": ["The program questioned the state or energy of the free atom in PBEsol (fractionally_occupied_shell) and the free atom in rev-vdW-DF2 (fractionally_occupied_shell)."]}, "run_times": ["r²SCAN+rVV10 scan of a sheet's lattice constant in the DFT code (3 atoms): 13 s on 8 vCPUs (AMD EPYC).", "r²SCAN+rVV10 relaxation of a clean slab (3 atoms): 20 s on 16 vCPUs (AMD EPYC).", "r²SCAN+rVV10 relaxation of whole layers, with the search for lower states, in the DFT code, 27 runs (4 to 6 atoms): 112 to 419 s each on 8 vCPUs (AMD EPYC, Intel Xeon).", "r²SCAN+rVV10 relaxation of whole layers from a shifted start, with no symmetry, in the DFT code, 3 runs (4 to 6 atoms): 38 to 49 s each on 8 vCPUs (AMD EPYC).", "PBEsol scan of a sheet's lattice constant in the DFT code (3 atoms): 12 s on 8 vCPUs (AMD EPYC).", "PBEsol relaxation of a clean slab (3 atoms): 4 s on 16 vCPUs (AMD EPYC).", "PBEsol relaxation of whole layers, with the search for lower states, in the DFT code, 3 runs (4 to 6 atoms): 48 to 65 s each on 8 vCPUs (AMD EPYC).", "PBEsol relaxation of whole layers from a shifted start, with no symmetry, in the DFT code, 3 runs (4 to 6 atoms): 16 to 42 s each on 8 vCPUs (AMD EPYC).", "rev-vdW-DF2 scan of a sheet's lattice constant in the DFT code (3 atoms): 23 s on 8 vCPUs (AMD EPYC).", "rev-vdW-DF2 relaxation of a clean slab (3 atoms): 4 s on 16 vCPUs (AMD EPYC).", "rev-vdW-DF2 relaxation of whole layers, with the search for lower states, in the DFT code, 3 runs (4 to 6 atoms): 47 to 70 s each on 8 vCPUs (AMD EPYC).", "rev-vdW-DF2 relaxation of whole layers from a shifted start, with no symmetry, in the DFT code, 3 runs (4 to 6 atoms): 25 to 44 s each on 8 vCPUs (AMD EPYC).", "r²SCAN+rVV10 single point of a clean slab, with the search for lower states, in the DFT code (3 atoms): 15 s on 16 vCPUs (AMD EPYC).", "r²SCAN+rVV10 states of a free atom in the DFT code (1 atoms): 68 s on 8 vCPUs (AMD EPYC).", "r²SCAN+rVV10 relaxation of a bulk metal in the DFT code (1 atoms): 10 s on 8 vCPUs (AMD EPYC).", "PBEsol single point of a clean slab, with the search for lower states, in the DFT code (3 atoms): 9 s on 16 vCPUs (AMD EPYC).", "PBEsol states of a free atom in the DFT code (1 atoms): 22 s on 8 vCPUs (AMD EPYC).", "PBEsol relaxation of a bulk metal in the DFT code (1 atoms): 11 s on 8 vCPUs (AMD EPYC).", "rev-vdW-DF2 single point of a clean slab, with the search for lower states, in the DFT code (3 atoms): 11 s on 16 vCPUs (AMD EPYC).", "rev-vdW-DF2 states of a free atom in the DFT code (1 atoms): 48 s on 8 vCPUs (AMD EPYC).", "rev-vdW-DF2 relaxation of a bulk metal in the DFT code (1 atoms): 11 s on 8 vCPUs (AMD EPYC)."]}